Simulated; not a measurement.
{"property": "local vibrational modes of a defect", "host": "silicon", "formula": "Si", "defect": "S on a site of Si paired with Se on a site of Si", "symbol": "S_Si–Se_Si", "charge": "+1", "space_group_of_the_host": "Fd-3m", "series": ["Local modes of S on a site of Si paired with another defect, in silicon", "Local modes of S_Si–Se_Si in silicon, by charge", "Local modes of S_Si–Se_Si(+1) across hosts"], "method": "Every value is calculated by DFT, and not measured, in the plane-wave PAW program VASP 6.6.1, and is in the meta-GGA r²SCAN unless it's under another method's name. The cell has 216 sites, on the lattice of r²SCAN in our DFT code, with one mean-value k-point, a cutoff of 500 eV and the PAW files S_GW, Se_GW and Si. Its charge has a uniform background, and its forces no correction for that. Each run began with a rough one in PBEsol, from neutral atoms, whose mismatch in charge can set off a BRMIX warning there. The form and spin that it starts from were the lowest at this charge in HSE06, in a search of many sites, shapes and spins in our DFT code, on an earlier build, in which this charge is stable for some Fermi levels. That leaves out states whose carrier spreads into the host's bands. Such a search misses a lower form in about 4% of cases. r²SCAN relaxed that start, and moved the light atom (S#1) by ±0.02 Å along three axes. The other force constants began as the perfect supercell's in r²SCAN, with guessed springs for new bonds. Those that a local mode needs were then calculated, by further moves along it, until at least 95% of it lay along calculated moves. That analysis is by our own code. To compare methods, r²SCAN, the screened hybrid HSE06 and the GGAs PBEsol and RPBE were each set to relax the defect in a cell of 64 sites with one k-point, and to move one light atom there along its stiffest axis. All keep that one lattice. Each method's own would change its values. There is no dispersion term, spin–orbit coupling, temperature or zero-point expansion of the lattice.", "lab_check": "For modes of heavier atoms, r²SCAN passed a check against 45 measured lines in semiconductors, with none in an oxide. It found no mode for one. Its harmonic values of the rest were 2.0% off on average and 9% at worst, and its changes between defects in one host were 8% off, with the right sign in 269 of the 270 that were over 3%. HSE06 was about 2% off, and PBEsol and RPBE 3 to 4% too low. Over both H and heavier atoms, 45 isotope shifts were 4.6% off. Most of the measured lines were read in abstracts, reviews and tables, and no mode in a gap of the host's bands was among them.", "known_error": "In four defects in silicon, a 2×2×2 k-mesh changed the local modes in this cell by at most 1.3%. But it changed the two of H beside Pt by 6% and 25%, and H beside Ag didn't converge on it, so a defect with a deep level and a soft bond can be much further off. Harder PAW files at 950 eV changed 115 defects' modes by 0.5% on average and 7% at most. Moving every atom changed three defects' by at most 0.2%. A mode near a band's edge can count as local in one cell and not in another, and one can be missed if it's weakly localised, above all in a gap, or if it lies mostly on a displaced neighbour. Under 1,000 cm⁻¹ HSE06's values, which come from its forces, are now and then rough. ", "definitions": "A local mode here lies outside the perfect crystal's phonon bands (over 1% above their top, or in a gap and 2.5% clear of them), and has at least 30% of its kinetic energy on the light atoms and their neighbours. The defect's other atoms may have modes of their own, which are given apart, and only where they were calculated and lie over 2% above the bands. The point group is that of the atoms within about 3 Å of the defect, to 0.05 Å. Modes that it makes degenerate are given as one, at their mean, since the cell's shape and its k-points can split them, and can lower the point group too. Wavenumbers are harmonic unless they're called anharmonic, and are for each element's commonest isotope. Whether a mode shows in infrared absorption or Raman scattering isn't calculated. A light atom's force constants and own wavenumbers are with every other atom held, along its three principal axes, and aren't lines of a spectrum. Its quartiles are those of the wavenumbers among which its kinetic energy along that axis is shared once all atoms move. Inside the host's bands these are rough, since they rest mostly on the perfect crystal's force constants, and are no sharp lines. A small v is a vacancy.", "structure_in_r²SCAN": {"shape": "One S lies 0.54 Å from a 4-fold site of Si, with 3 Si at 2.29 Å. One Se lies on a 4-fold site of Si, with 3 Si at 2.41 Å. Those two atoms are 3.16 Å apart.", "point_group": "C3v", "atoms_Å": {"S#1": "0.000 0.000 0.000", "Si#2": "-1.135 -1.134 -1.639", "Si#3": "-1.135 1.637 1.135", "Si#4": "1.638 -1.135 1.135", "Se#5": "1.823 1.822 -1.825"}, "largest_force_left_eV/Å": 0.005}, "electrons_in_r²SCAN": {"net_spin_μB": 1, "least_gap_within_one_spin_at_the_k_point_eV": 0.36, "energies_of_other_net_spins_above_it_unrelaxed_with_64_sites_and_one_k_point_eV": {"3 μB": 1.42}}, "top_of_the_host's_phonon_bands_in_r²SCAN": "519 cm⁻¹, from the force constants of a perfect cell of 216 sites.", "local_modes": "In r²SCAN none was found about S#1, whose motion is shared among the host's own modes, or only weakly localised.", "light_atoms_in_r²SCAN": [{"atom": "S#1", "neighbours_Å": {"Si#3": 2.293, "Si#2": 2.293, "Si#4": 2.294}, "principal_axes": [{"axis": "0.42 -0.82 -0.39", "force_constant_eV/Å²": 9.73, "own_wavenumber_cm⁻¹": 288, "quartiles_cm⁻¹": [190, 290, 340]}, {"axis": "0.70 0.02 0.72", "force_constant_eV/Å²": 9.67, "own_wavenumber_cm⁻¹": 287, "quartiles_cm⁻¹": [190, 290, 340]}, {"axis": "-0.58 -0.58 0.58", "force_constant_eV/Å²": 4.09, "own_wavenumber_cm⁻¹": 186, "quartiles_cm⁻¹": [130, 180, 220]}]}], "own_wavenumber_of_S#1_along_its_stiffest_axis": {"by_method_with_64_sites_and_one_k_point_cm⁻¹": {"r²SCAN": 296, "HSE06": 305, "PBEsol": 293, "RPBE": 294}, "methods'_range_as_%_of_their_mean": 3.8}, "bonds_by_method_with_64_sites_and_one_k_point_Å": {"mean from S#1 to Si#3, Si#2 and Si#4": {"r²SCAN": 2.287, "HSE06": 2.284, "PBEsol": 2.29, "RPBE": 2.294}}, "host_crystal": {"primitive_cell_Å": ["0.0000 2.7221 -2.7221", "-2.7221 -2.7221 0.0000", "0.0000 2.7221 2.7221"], "supercell_matrices": {"216 sites": [[-3, -6, -3], [-3, 0, 3], [-3, 0, -3]], "64 sites": [[-2, -4, -2], [-2, 0, 2], [-2, 0, -2]]}}, "run_times": ["r²SCAN relaxation, force constants and local modes, in VASP, in the main cell (216 atoms): 4,505 s on 32 vCPUs (AMD EPYC).", "r²SCAN relaxation and displacements, in VASP, in the small cell (64 atoms): 472 s on 16 vCPUs (Intel Xeon).", "HSE06 relaxation and displacements, in VASP, in the small cell (64 atoms): 434 s on 32 vCPUs (AMD EPYC).", "PBEsol relaxation and displacements, in VASP, in the small cell (64 atoms): 141 s on 16 vCPUs (AMD EPYC).", "RPBE relaxation and displacements, in VASP, in the small cell (64 atoms): 172 s on 16 vCPUs (AMD EPYC).", "r²SCAN single point at another spin, in VASP, in the small cell (64 atoms): 53 s on 16 vCPUs (AMD EPYC)."]}